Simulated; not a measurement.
{"series": "Adsorption of the compounds MCl4 on Si(111), with one Cl on each top Si atom", "what_changes": "the central atom M", "about": "These values are gathered from the members' own records, and the series may have further members that aren't given here. A pair of members is compared in the methods that have both. The methods disagree on it if two put it in opposite orders, each by more than any stated margin, and it's otherwise too close to tell if one is within that margin. Signs are counted likewise. A percentage is null where the mean size is within the margin. Agreement between methods doesn't show that they're right.", "quantities": [{"quantity": "adsorption energy, in eV", "methods_and_checks": ["Plane-wave PAW DFT, with one adsorbate in a periodic slab's cell. A learned potential proposed the poses, r²SCAN+rVV10 relaxed the best, and the other functionals took its lowest structure, which they relaxed again on metals and left as it was elsewhere, so another form may be lower in them. Each value is for the lowest structure found in which the adsorbate stays whole, counted from the clean slab and the free adsorbate, and is negative for binding. A member that reacted in every start, or in effect in its lowest structure, is missing. Reactions weren't searched for and no barrier was calculated, so a member with no remark on a lower product may be only metastable too. Members can also differ in their cell, as each one's coverage shows, and unlike surfaces in their slab's thickness and in how fully they're ended."], "members": [{"member": "SiCl4", "note": "0.9 per nm²; no bond to the surface; its class is unchecked against measurements", "r²SCAN+rVV10": -0.3, "rev-vdW-DF2": -0.28, "RPBE-D3": -0.27, "HSE06-D3": -0.37, "ωB97M-V": -0.35}, {"member": "ZrCl4", "note": "0.9 per nm²; no bond to the surface; its class is unchecked against measurements", "r²SCAN+rVV10": -0.34, "rev-vdW-DF2": -0.3, "RPBE-D3": -0.31, "HSE06-D3": -0.46, "ωB97M-V": -0.39}, {"member": "HfCl4", "note": "0.9 per nm²; no bond to the surface; its class is unchecked against measurements", "r²SCAN+rVV10": -0.34, "rev-vdW-DF2": -0.3, "RPBE-D3": -0.31, "HSE06-D3": -0.45, "ωB97M-V": -0.39}], "agreement": {"margin": 0.05, "all methods": {"on_each_member's_sign": {"agree": 3, "disagree": 0}, "on_each_pair's_order": {"agree": 0, "disagree": 0, "too_close_to_tell": 3}}, "rev-vdW-DF2 against r²SCAN+rVV10": {"on_each_member's_sign": {"agree": 3, "disagree": 0}, "on_each_pair's_order": {"agree": 0, "disagree": 0, "too_close_to_tell": 3}, "mean_difference": 0.0333, "mean_absolute_difference_as_percent_of_the_mean_size": 10.2, "mean_absolute_difference_in_changes_between_members_as_percent_of_their_mean_size": null}, "RPBE-D3 against r²SCAN+rVV10": {"on_each_member's_sign": {"agree": 3, "disagree": 0}, "on_each_pair's_order": {"agree": 0, "disagree": 0, "too_close_to_tell": 3}, "mean_difference": 0.03, "mean_absolute_difference_as_percent_of_the_mean_size": 9.2, "mean_absolute_difference_in_changes_between_members_as_percent_of_their_mean_size": null}, "HSE06-D3 against r²SCAN+rVV10": {"on_each_member's_sign": {"agree": 3, "disagree": 0}, "on_each_pair's_order": {"agree": 0, "disagree": 0, "too_close_to_tell": 3}, "mean_difference": -0.1, "mean_absolute_difference_as_percent_of_the_mean_size": 30.6, "mean_absolute_difference_in_changes_between_members_as_percent_of_their_mean_size": null}, "ωB97M-V against r²SCAN+rVV10": {"on_each_member's_sign": {"agree": 3, "disagree": 0}, "on_each_pair's_order": {"agree": 0, "disagree": 0, "too_close_to_tell": 3}, "mean_difference": -0.05, "mean_absolute_difference_as_percent_of_the_mean_size": 15.3, "mean_absolute_difference_in_changes_between_members_as_percent_of_their_mean_size": null}}}]}